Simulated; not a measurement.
{"formula": "Cs2PbTa2O7", "space_group": "Imm2", "property": "effective masses", "method": {"name": "r²SCAN without spin–orbit coupling or phonons, as the bare bands' conductivity masses, averaged over each edge's carriers at 300 K", "program": "The DFT code and BoltzTraP2 26.3.1", "known_error": "In our tests against HSE06 with spin–orbit coupling, r²SCAN's mean masses were 8% off for the electrons of 12 semiconductors and 13% off for the holes of nine, which were mostly too light."}, "notes": ["A carrier's mass is the harmonic mean over directions.", "The distance to the next band is the least at one k-point, among the states within 0.1 eV of the edge.", "Spin–orbit coupling on its heavy atoms can change the masses markedly.", "Values are capped at 50 mₑ. A heavier mass is only rough, and the interpolation's noise can make it far too light.", "Coordinates of k are in the reciprocal axes of the conventional cell.", "The remaining notes are on the crystal's structure and ground state.", "In a wide-gap oxide of Ti, V, Nb, Ta, Mo or W, the gap in r²SCAN is typically 0 to 15% below the measured edge of absorption, by our tests."], "values": {"electron_mass_mₑ": 0.85, "electron_masses_by_direction_mₑ": {"along c": 0.44, "along a": 0.81, "along b": "over 50"}, "electron_density_of_states_mass_mₑ": 1.8, "effective_density_of_conduction_states_at_300_K_per_cm3": 6e+19, "conduction_bottom_at": "Γ", "distance_to_the_next_conduction_band_eV": 0.04, "hole_mass_mₑ": 1.9, "hole_masses_by_direction_mₑ": {"along a": 1.3, "along c": 1.3, "along b": "over 50"}, "hole_density_of_states_mass_mₑ": 3.3, "effective_density_of_valence_states_at_300_K_per_cm3": 1.5e+20, "valence_top_at": "zone-boundary point k = (0, 0.5, 0.5)", "distance_to_the_next_valence_band_eV": 0.01}, "structure": {"cell": {"a": 4.014, "b": 24.018, "c": 4.101}, "sites": [["Cs", "4d", 0, 0.1911, 0], ["Pb", "2a", 0, 0, 0.0716], ["Ta", "4d", 0, 0.4122, 0.0178], ["O", "2b", 0, 0.5, 0.9483], ["O", "4d", 0, 0.0805, 0.4734], ["O", "4d", 0, 0.3356, 0.9882], ["O", "4d", 0, 0.4174, 0.4805]], "relaxed_in": "r²SCAN", "starting_structure": "a guess, made by putting other elements into another crystal's structure, and relaxing or resizing it with learned potentials"}, "ground_state": {"method": "r²SCAN", "program": "dft", "energy_above_hull_meV_per_atom": 18, "magnetic_order": "none"}, "notes_on_the_results": {"notes": ["Electrons, whose edge lies at Γ: 0.44 mₑ along c, 0.81 along a and over 40000 along b, with a harmonic mean of 0.85. Their density-of-states mass, with all bands and valleys, is 1.79 mₑ. At the edge's own wavevector, the next band lies 0.06 eV higher. Among the states within 0.1 eV of the edge, that vertical distance falls to about 0.04 eV.", "Holes, whose edge lies at the zone-boundary point k = (0, 0.5, 0.5): 1.28 mₑ along a, 1.30 along c and 560 along b, with a harmonic mean of 1.93. Their density-of-states mass, with all bands and valleys, is 3.29 mₑ. At the edge's own wavevector, the next band lies 0.31 eV lower. Among the states within 0.1 eV of the edge, that vertical distance falls to about 0.01 eV."]}, "run_times": {"this_property": ["r²SCAN single point with band energies, 2 runs (12 atoms, 49 k-points): 5 s (bands at 1 k-point) and 11 s (bands at 57 k-points) on 4 vCPUs (AMD EPYC).", "r²SCAN single point with band energies, 5 runs (12 atoms, 49 k-points): from 12 s (bands at 182 k-points) to 97 s (bands at 320 k-points) on 16 vCPUs (Intel Xeon), summing to 3.5 min.", "BoltzTraP2, band interpolation and Boltzmann transport (12 atoms, 8 bands, 736 irreducible k-points): 23 s on 4 vCPUs (Intel Xeon).", "Together these used 58 vCPU-minutes."]}}